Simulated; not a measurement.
{"property": "energy of slip along a plane", "host": "BeO", "host_structure": "wurtzite", "slip": "slip by 1/3[-1 2 -1 0] on (1 0 -1 0)", "condition": "−3% of normal strain", "series": ["The slip by 1/3[-1 2 -1 0] on (1 0 -1 0) in wurtzite BeO, by normal strain"], "definition": "It's the generalised stacking-fault energy: the excess over the perfect crystal, for each unit of area, as the crystal above a plane slips on that below. Its highest value is the unstable fault energy, and isn't a dislocation's Peierls barrier. On the straight path the atoms and the cell relax only along the normal. Its second half mirrors its first. On the free path they also relax sideways, at right angles to the vector. No atom relaxes along the vector, and the plane keeps its smallest cell, so a lower route may exist. Where the plane has unlike gaps between its layers of atoms, the curve is for one of them, which the structure shows. The strain lies along the normal, with the plane's lattice held. Every functional's energy is at r²SCAN's constant normal stress, and counts the work done against that, which is most of the strain's effect, so their agreement on it says little.", "method": "r²SCAN, with plane waves and PAW, in a leaning periodic cell of 40 atoms with no vacuum, and one slip plane in its 23 Å. The learned potential PET-MAD mapped 99 shifts, up to 0.9 Å to either side of the straight path, in the unstrained neutral crystal. Its lowest route gave the free path's starts. The plane waves faded out smoothly about a cutoff of 540 eV, with Gaussian smearing of 0.05 eV, and energies are taken to zero width. It was relaxed on 10×6×1 k-points, and its energy is on 17×11×1 (generalised). The DFT code's search for lower electronic states ran on each final structure, and included magnetic ones. HSE06, PBEsol and LDA repeated the highest points as single points on r²SCAN's structures, at 510, 510 and 510 eV. The structures were scaled by 1.000 for PBEsol and 0.990 for LDA, which brings the pure host to that functional's own volume. HSE06 took the coarser mesh, and its energies add r²SCAN's change from that to the finer one. There is no spin–orbit coupling, and no vibration or temperature. Neighbours are listed out to 2.00 Å, or to 1.22 times the nearest one's distance if that is more.", "known_errors": "The energy of slip hasn't been checked against measurements. Cells half as long again moved six curves' tops by 0.3% on average. A search on a wider grid, with about four times the points, found no lower unbroken path for any of 20 curves drawn at random. The effect of strain or of carriers hasn't been checked against measurements.", "geometry_r2SCAN": {"vector_in_the_printed_cells_ang": [-2.691, 0.0, 0.0], "its_length_ang": 2.691, "gap_between_the_atomic_planes_ang": 1.511}, "straight_path": {"highest_energy_mJ_per_m2": {"r2SCAN": 3127, "HSE06": 3157, "PBEsol": 2961, "LDA": 3108}, "agreement": "The methods agree on the sign. They span 196, or 6% of their mean size.", "its_share_of_the_vector": 0.5, "steepest_slope_r2SCAN_GPa": 38.69, "curve_r2SCAN": {"share_of_the_vector": [0.1, 0.2, 0.3, 0.4, 0.5], "energy_mJ_per_m2": [292, 1089, 2109, 2876, 3127], "restoring_stress_GPa": [21.24, 36.32, 36.25, 19.1, 0.0], "expansion_along_the_normal_ang": [0.02, 0.07, 0.15, 0.24, 0.28], "gap_on_the_mesh_eV": [8.84, 8.56, 8.22, 7.9, 7.74], "shortest_distance_across_the_plane_ang": ["Be–O 1.64", "Be–O 1.72", "O–Be 1.87", "Be–O 2.11", "Be–O 2.32"]}, "at_the_highest_point_r2SCAN": {"on_the_coarser_mesh_mJ_per_m2": 3127, "nearest_inequivalent_atoms": [{"element": "Be", "height_ang": -3.17, "neighbours_ang": "1 O at 1.617, 2 O at 1.623, 1 O at 1.644", "bader_charge_e": 1.75}, {"element": "O", "height_ang": -3.16, "neighbours_ang": "2 Be at 1.627, 1 Be at 1.637, 1 Be at 1.644", "bader_charge_e": -1.76}, {"element": "O", "height_ang": -1.65, "neighbours_ang": "3 Be at 1.616, 1 Be at 1.644", "bader_charge_e": -1.78}, {"element": "Be", "height_ang": -1.61, "neighbours_ang": "3 O at 1.634, 1 O at 1.644", "bader_charge_e": 1.76}, {"element": "Be", "height_ang": -0.94, "neighbours_ang": "2 O at 1.615, 1 O at 1.645", "bader_charge_e": 1.77}, {"element": "O", "height_ang": -0.87, "neighbours_ang": "2 Be at 1.633, 1 Be at 1.645", "bader_charge_e": -1.75}], "cell_ang": [[2.691, 0.0, 0.0], [0.0, 4.371, 0.0], [-1.345, 0.0, 22.886]], "atoms_ang": ["Be 0.000 4.369 0.615", "O 0.000 2.725 0.624", "O 1.345 0.540 1.354", "Be 1.345 2.183 1.364", "Be 1.345 4.369 2.876", "O 1.345 2.725 2.885", "O 0.000 0.540 3.616", "Be 0.000 2.183 3.623", "Be 0.000 4.369 5.138", "O 0.000 2.725 5.144", "O 1.345 0.540 5.878", "Be 1.345 2.183 5.881", "Be 1.345 4.369 7.405", "O 1.345 2.725 7.401", "O 0.000 0.540 8.143", "Be 0.000 2.183 8.129", "Be 0.000 4.369 9.687", "O 0.000 2.725 9.653", "O 1.345 0.540 10.437", "Be 1.345 2.183 10.363", "Be 0.000 4.369 12.242", "O 0.000 2.725 12.168", "O 1.345 0.540 12.951", "Be 1.345 2.183 12.917", "Be 1.345 4.369 14.475", "O 1.345 2.725 14.462", "O 0.000 0.540 15.203", "Be 0.000 2.183 15.200", "Be 0.000 4.369 16.724", "O 0.000 2.725 16.726", "O 1.345 0.540 17.460", "Be 1.345 2.183 17.466", "Be 1.345 4.369 18.981", "O 1.345 2.725 18.989", "O 0.000 0.540 19.720", "Be 0.000 2.183 19.729", "Be 0.000 4.369 21.241", "O 0.000 2.725 21.250", "O 1.345 0.540 21.980", "Be 1.345 2.183 21.990"]}}, "free_path": {"highest_energy_mJ_per_m2": {"r2SCAN": 3027, "HSE06": 3040, "PBEsol": 2912, "LDA": 3076}, "agreement": "The methods agree on the sign. They span 164, or 5% of their mean size.", "its_share_of_the_vector": 0.5, "curve_r2SCAN": {"share_of_the_vector": [0.1, 0.2, 0.3, 0.4, 0.5, 0.6, 0.7, 0.8, 0.9], "energy_mJ_per_m2": [291, 1089, 2106, 2825, 3027, 2825, 2106, 1089, 291], "restoring_stress_GPa": [21.22, 36.32, 35.79, 16.15, 0.0, -16.15, -35.79, -36.32, -21.22], "expansion_along_the_normal_ang": [0.02, 0.07, 0.15, 0.26, 0.32, 0.26, 0.15, 0.07, 0.02], "move_to_the_side_ang": [0.0, 0.0, 0.0, 0.0, 0.0, 0.0, 0.0, 0.0, 0.0], "gap_on_the_mesh_eV": [8.85, 8.56, 8.22, 7.92, 7.78, 7.92, 8.22, 8.56, 8.85], "shortest_distance_across_the_plane_ang": ["O–Be 1.64", "Be–O 1.72", "O–Be 1.88", "O–Be 2.19", "Be–O 2.42", "O–Be 2.19", "O–Be 1.88", "Be–O 1.72", "O–Be 1.64"]}, "at_the_highest_point_r2SCAN": {"on_the_coarser_mesh_mJ_per_m2": 3027, "nearest_inequivalent_atoms": [{"element": "Be", "height_ang": -3.19, "neighbours_ang": "2 O at 1.622, 1 O at 1.628, 1 O at 1.640", "bader_charge_e": 1.75}, {"element": "O", "height_ang": -3.18, "neighbours_ang": "2 Be at 1.625, 2 Be at 1.642", "bader_charge_e": -1.76}, {"element": "O", "height_ang": -1.66, "neighbours_ang": "2 Be at 1.613, 1 Be at 1.628, 1 Be at 1.656", "bader_charge_e": -1.77}, {"element": "Be", "height_ang": -1.62, "neighbours_ang": "2 O at 1.622, 1 O at 1.644, 1 O at 1.656", "bader_charge_e": 1.76}, {"element": "Be", "height_ang": -1.01, "neighbours_ang": "1 O at 1.563, 2 O at 1.613", "bader_charge_e": 1.76}, {"element": "O", "height_ang": -0.9, "neighbours_ang": "1 Be at 1.563, 2 Be at 1.622", "bader_charge_e": -1.74}], "cell_ang": [[2.691, 0.0, 0.0], [0.0, 4.371, 0.0], [-1.345, 0.001, 22.921]], "atoms_ang": ["Be 0.000 4.370 0.602", "O 0.000 2.727 0.612", "O 1.345 0.542 1.342", "Be 1.345 2.185 1.351", "Be 1.345 4.371 2.863", "O 1.345 2.727 2.872", "O 0.000 0.542 3.603", "Be 0.000 2.185 3.611", "Be 0.000 4.371 5.125", "O 0.000 2.727 5.132", "O 1.345 0.542 5.865", "Be 1.345 2.185 5.869", "Be 1.345 4.375 7.392", "O 1.345 2.728 7.390", "O 0.000 0.543 8.128", "Be 0.000 2.183 8.115", "Be 0.000 4.384 9.684", "O 0.000 2.728 9.649", "O 1.345 0.562 10.405", "Be 1.345 2.122 10.300", "Be 0.000 4.307 12.315", "O 0.000 2.747 12.210", "O 1.345 0.543 12.966", "Be 1.345 2.199 12.931", "Be 1.345 4.369 14.500", "O 1.345 2.729 14.487", "O 0.000 0.543 15.225", "Be 0.000 2.190 15.222", "Be 0.000 4.370 16.746", "O 0.000 2.728 16.750", "O 1.345 0.542 17.483", "Be 1.345 2.186 17.490", "Be 1.345 4.371 19.004", "O 1.345 2.728 19.012", "O 0.000 0.542 19.742", "Be 0.000 2.186 19.752", "Be 0.000 4.371 21.263", "O 0.000 2.728 21.273", "O 1.345 0.542 22.003", "Be 1.345 2.186 22.012"]}}, "perfect_crystal_r2SCAN": {"space_group": "P6_3mc (186)", "unstrained_cell_to_which_the_indices_refer": {"a_ang": 2.691, "b_ang": 2.691, "c_ang": 4.371, "alpha": 90.0, "beta": 90.0, "gamma": 120.0}, "bulk_modulus_at_fixed_shape_and_sites_GPa": 225, "unstrained_gap_eV": 8.56, "stress_xx_yy_zz_GPa_tension_positive": [-4.4, -2.6, -14.7], "atoms": [{"element": "Be", "neighbours_ang": "1 O at 1.615, 2 O at 1.628, 1 O at 1.644", "bader_charge_e": 1.76}, {"element": "O", "neighbours_ang": "1 Be at 1.615, 2 Be at 1.628, 1 Be at 1.644", "bader_charge_e": -1.75}]}, "run_times": ["r²SCAN relaxation of the perfect crystal, in the DFT code (4 atoms): 10 s on 8 vCPUs (AMD EPYC).", "a search of paths of slip on the learned potential PET-MAD (24 atoms): 47 s on 16 vCPUs (AMD EPYC).", "r²SCAN single points of the perfect crystal, in the DFT code (40 atoms): 79 s on 8 vCPUs (AMD EPYC 9755).", "r²SCAN relaxations and single points along a slip, in the DFT code, 14 runs (40 atoms): 92 to 340 s each on 16 vCPUs (AMD EPYC, AMD EPYC 9755, Intel Xeon, Intel Xeon 6975P-C, Intel Xeon Platinum 8488C).", "HSE06 single points on r²SCAN's structures, in the DFT code (40 atoms): 395 s on 16 vCPUs (Intel Xeon 6975P-C).", "PBEsol search for the perfect crystal's volume, in the DFT code (4 atoms): 4 s on 8 vCPUs (AMD EPYC).", "PBEsol single points on r²SCAN's structures, in the DFT code (40 atoms): 164 s on 16 vCPUs (Intel Xeon Platinum 8488C).", "LDA search for the perfect crystal's volume, in the DFT code (4 atoms): 4 s on 8 vCPUs (AMD EPYC).", "LDA single points on r²SCAN's structures, in the DFT code (40 atoms): 108 s on 16 vCPUs (Intel Xeon 6975P-C)."]}